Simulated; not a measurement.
{"title": "Ordered monolayers of R–OH (R = butyl) on bare monoclinic HfO₂(001)", "method": "Plane-wave PAW DFT in VASP 6.6.1, at 0 K with no vibrations. rev-vdW-DF2 relaxed the structures, and r²SCAN+rVV10, optB88-vdW and BEEF-vdW are single points on those. The three vdW-DFs use VASP's recommended PAW datasets at 500 eV, and r²SCAN+rVV10 harder ones at 600 eV. The single points have real-space projectors, a dipole correction and on a metal a finer mesh of k-points than the relaxations. Smearing is Gaussian, of 0.15 eV on a metal and otherwise 0.03, and energies are extrapolated to none. At each density, rigid molecules with extended chains were packed from random starts, the learned potential PET-MAD-S with D3 relaxed and varied the best of those, and DFT relaxed the lowest few. The free molecule is the lowest of up to four conformers, with its chain extended. A second search on the potential began from the lowest arrangements of the heads and their protons that it had found with ethyl tails.", "known_errors": "This kind of calculation missed our marks against measured monolayers, each of which was compared at its measured density, or else at the one with the lowest energy per molecule. For 33 layers the change of work function was off by 0.5 to 0.6 eV (69 to 87%, by the functional), mostly too negative, which is about as poor as guessing one value. Only 8 of those were measured from a clean face, and there rev-vdW-DF2 was off by 0.4 eV (56%). The tilts of 22 were off by 23° (109%), mostly too large. The thicknesses of 13 were off by 18%, and the densities of 18 by 19%, both mostly too small. The energies are unchecked. A second, harder search of 55 random layers found a packing over 0.1 eV lower for 3 of them, by up to 0.3 eV (16%). It moved their changes of work function, which depend strongly on the packing, by about 0.14 eV (12%) on average, and by up to 1.6 eV. Finer k-points moved 16 layers' energies by at most 0.02 eV (0.3% on average). The layer is a perfect crystal with at most three molecules in its cell, on a flat face. So small a cell can space the heads unevenly, which overstates a layer's crowding. A real layer has disordered chains, domains and pinholes, and may rebuild the face, as thiolates do on Cu, Ag and Au by binding adatoms. The search started from the stated form of the head, with acidic protons free to move, so another form may be lower. No barrier to forming the layer, or to its falling apart, was calculated. The energies leave out the entropy that a gas loses on binding, and any solvent, so they don't by themselves say which density forms. ", "face": {"name": "bare monoclinic HfO₂(001)", "made": "The slab was cut from the bulk crystal, with 4 trilayers, of which the lowest is held. Its back is bare and relaxed. It keeps the lattice constants of r²SCAN+rVV10, and was relaxed again in each layer's own cell.", "reference": "In some cells the clean face takes another form, which in rev-vdW-DF2 lowers its energy by 0.26 eV per nm², and changes its work function by +0.32 eV. The energies and changes of work function all count from that form, whose gain per area and vacuum level are from runs in one such cell."}, "molecule": {"formula": "C₄H₁₀O", "smiles": "OCCCC", "R": "butyl"}, "equation": "R–OH → RO* + H*", "notation": "* marks what is on the face, and a negative energy is downhill from the clean face and the gas. The H* is on one of the face's anions. A tilt is from the face's normal, and the thickness runs from the clean face's highest atom to each molecule's highest, both other than H, and is averaged over the cell's molecules. The change of work function is that of the vacuum level over the face, against that under the slab. It leaves out band bending.", "layers": [{"molecules_per_nm²": 3.79, "area_per_molecule_Å²": 26.4, "molecules_in_the_cell": 1, "k_points": "3×3", "energy_of_the_equation_per_molecule_eV": {"rev-vdW-DF2": -2.3, "r²SCAN+rVV10": -2.56, "optB88-vdW": -2.51, "BEEF-vdW": -1.66}, "energy_per_area_in_rev-vdW-DF2_eV_per_nm²": -8.7, "change_of_work_function_eV": {"rev-vdW-DF2": -1.8, "r²SCAN+rVV10": -1.8, "optB88-vdW": -1.8, "BEEF-vdW": -1.75}, "tilt_of_each_tail_degrees": [63], "thickness_Å": 3.6, "gauche_bonds_within_the_cell's_tails": 0, "each_molecule's_bonds_to_the_face_Å": ["O–Hf 2.13, O–Hf 2.17"], "packings_relaxed_with_the_potential": 176, "DFT's_other_packings_above_it_eV_per_molecule": [0.05, 0.08]}, {"molecules_per_nm²": 2.53, "area_per_molecule_Å²": 39.6, "molecules_in_the_cell": 2, "k_points": "2×3", "energy_of_the_equation_per_molecule_eV": {"rev-vdW-DF2": -2.37, "r²SCAN+rVV10": -2.59, "optB88-vdW": -2.56, "BEEF-vdW": -1.89}, "energy_per_area_in_rev-vdW-DF2_eV_per_nm²": -6.0, "change_of_work_function_eV": {"rev-vdW-DF2": -1.48, "r²SCAN+rVV10": -1.48, "optB88-vdW": -1.48, "BEEF-vdW": -1.44}, "tilt_of_each_tail_degrees": [63, 38], "thickness_Å": 4.1, "gauche_bonds_within_the_cell's_tails": 0, "each_molecule's_bonds_to_the_face_Å": ["O–Hf 2.10, O–Hf 2.18", "O–Hf 2.15, O–Hf 2.15"], "packings_relaxed_with_the_potential": 347, "DFT's_other_packings_above_it_eV_per_molecule": [0.02, 0.11]}], "between_the_densities": {"molecules_per_nm²_with_the_lowest_energy_per_molecule": {"rev-vdW-DF2": 2.53, "r²SCAN+rVV10": 2.53, "optB88-vdW": 2.53, "BEEF-vdW": 2.53}, "one_density_is_within_0.05_eV_of_the_lowest_in_every_method": true, "energy_of_each_added_molecule_eV": {"from 2.53 to 3.79 per nm²": {"rev-vdW-DF2": -2.2, "r²SCAN+rVV10": -2.5, "optB88-vdW": -2.4, "BEEF-vdW": -1.2}}, "note": "An added molecule's energy is a small difference between two layers, which magnifies their errors several times."}, "structure_of_one_layer": {"molecules_per_nm²": 3.79, "cell_Å": [[5.089, 0.0, 0.0], [0.0, 5.184, 0.0], [0.0, 0.0, 36.0]], "atoms_Å": ["O 4.04 3.69 1.00 held", "O 1.29 1.03 1.26 held", "Hf 2.81 4.95 1.89 held", "Hf 0.11 2.40 2.10 held", "O 1.55 3.67 2.67 held", "O 3.63 1.30 3.00 held", "O 3.94 3.97 3.57", "O 0.86 1.61 4.02", "Hf 2.49 2.80 4.46", "Hf 4.74 0.22 4.83", "O 1.26 4.19 5.27", "O 3.16 1.28 5.74", "O 3.62 3.82 6.13", "O 0.40 0.94 6.74", "Hf 2.08 4.96 7.06", "Hf 4.34 2.41 7.51", "O 0.89 3.55 7.91", "O 2.75 1.31 8.39", "O 3.21 3.96 8.70", "O -0.06 1.78 9.51", "Hf 1.71 2.79 9.79", "Hf 3.78 0.22 10.03", "O 0.53 4.45 10.58", "O 2.34 1.24 10.94", "O 3.01 3.81 11.21", "C 2.67 3.81 12.60", "C 3.87 3.53 13.51", "C 4.43 2.11 13.42", "C 5.35 1.77 14.59", "H 1.91 3.03 12.77", "H 2.23 4.79 12.86", "H 4.67 4.26 13.31", "H 3.53 3.72 14.55", "H 3.58 1.39 13.39", "H 4.96 1.99 12.45", "H 6.15 2.52 14.70", "H 5.84 0.79 14.45", "H 4.79 1.74 15.53", "H 1.18 5.17 10.84"]}, "run_times": ["rev-vdW-DF2 relaxation of a molecule in VASP, with the learned potential PET-MAD-S choosing the steps, 2 runs (15 atoms): 256 to 331 s each on 32 vCPUs (AMD EPYC).", "single points of a molecule in VASP, in rev-vdW-DF2, optB88-vdW, BEEF-vdW (15 atoms): 272 s on 32 vCPUs (AMD EPYC).", "single points of a molecule in VASP, in r²SCAN+rVV10 (15 atoms): 201 s on 32 vCPUs (AMD EPYC).", "search over packings with the learned potential PET-MAD-S and D3, 6 runs (33 to 39 atoms): 139 to 427 s each on 16 vCPUs (AMD EPYC, Intel Xeon).", "rev-vdW-DF2 relaxation in VASP, with the learned potential PET-MAD-S choosing the steps, 5 runs (24 to 39 atoms): 193 to 373 s each on 16 vCPUs (AMD EPYC).", "single points in VASP, in rev-vdW-DF2, optB88-vdW, BEEF-vdW, 2 runs (24 to 39 atoms): 245 to 330 s each on 16 vCPUs (AMD EPYC).", "single points in VASP, in r²SCAN+rVV10, 4 runs (24 to 102 atoms): 228 to 1,613 s each on 32 vCPUs (AMD EPYC, Intel Xeon).", "single points in VASP, in rev-vdW-DF2, with spin (39 atoms): 236 s on 16 vCPUs (AMD EPYC).", "search over packings with the learned potential PET-MAD-S and D3, 6 runs (90 to 102 atoms): 612 to 1,069 s each on 32 vCPUs (AMD EPYC, Intel Xeon).", "rev-vdW-DF2 relaxation in VASP, with the learned potential PET-MAD-S choosing the steps, 5 runs (72 to 102 atoms): 651 to 800 s each on 32 vCPUs (AMD EPYC, Intel Xeon).", "single points in VASP, in rev-vdW-DF2, optB88-vdW, BEEF-vdW, 2 runs (72 to 102 atoms): 678 to 1,227 s each on 32 vCPUs (AMD EPYC, Intel Xeon).", "single points in VASP, in rev-vdW-DF2, with spin (102 atoms): 474 s on 32 vCPUs (Intel Xeon)."]}